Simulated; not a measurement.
{"film": "amorphous Ga–Zn oxide (Ga:Zn = 2:1)", "defect": "one Cl in place of an O", "series": "Cl atoms in place of O in amorphous Ga–Zn oxide (Ga:Zn = 2:1), from site to site", "method": "Plane-wave PAW DFT in our DFT code, at the one k-point (¼, ¼, ¼) and at the film's own fixed lattice. r²SCAN found the structures, with the middle of a smooth cutoff at 330 eV in the searches and then at 540 eV. HSE06, DD-PBE0 and HISS are single points at those structures, at 510 eV. DD-PBE0 has 1/ε∞ = 0.313 of exact exchange, by the film's calculated ε∞, and HISS is a double range-separated hybrid. An even number of electrons was relaxed without spin, and then tested for a lower magnetic state in r²SCAN, but not in the hybrids. \"HSE06, relaxed\" is no single point, but has each structure converged again in HSE06. At each charge DFT relaxed starting structures about the site. Where a first round of those gave a form of the wanted sort, with an even number of electrons, a learned potential proposed more. The lowest form of that sort was taken, which needn't be the lowest in the cell. Where hops were searched, it then settled, step by step, into any lower minimum that it reaches with its charge kept, either over less than 0.2 eV or, if that minimum is no hop away, by a way no higher than its lowest hop. The film wasn't annealed about it. At +1 it's the ion Cl⁻ at the chosen O's site, or within 2.5 Å of it. At −1, r²SCAN searched for a form that traps two further electrons on metals, of which one lies within 4.2 Å of that site or of the ion. Where there is none, or the level (+1/−1) lies over the conduction edge, it's a shallow donor as far as this search shows, and any such trap is at most metastable. Its starts had the ion at or beside its site, so that form and level are for an ion that has had no time to diffuse away. Parting into a neutral vacancy and a distant ion is often lower, and is estimated apart, where both were calculated. That adds the vacancy's formation energy to that of the added ion that is its cell's lowest in r²SCAN, with no interaction or barrier. Charge 0 wasn't searched, since all three traps of one electron that we tested gave it to the band in a larger cell. A hop moves the defect by over 1.5 Å, or changes which anions are bonded to each other. It keeps its charge all the way, and in r²SCAN has a barrier back of at least 0.15 eV. Ways on which the charge leaves for a band weren't aimed at, and don't count. A move of under 2.5 Å counts only if the ion both loses a metal and gains one. Changing places with an O was hardly searched. A hop may only cross the void that it's in, and leaving that can take several times as much, so the lowest doesn't show how mobile it is. Its hops were aimed at places between the film's atoms. Most leave its own site vacant, though an O may move in. Those by way of a second vacancy, which may be far lower, weren't searched. A hop's barrier is r²SCAN's highest saddle over the start, with no zero-point energy or correction for images. Where it has several, those within 0.1 eV of that one were tested too, and some lower ones, as where its prefactor is large. Its rate adds the waiting time over any of them that lengthens the wait by a quarter or more in some method. An untested one may still be the slowest. A rate is along that one way, and counts no time in any minimum but the start. A hop's end may fall further. A single hop may be undone, so these aren't the activation energies of diffusion. Climbing-image nudged elastic bands (NEBs) ran towards the likeliest neighbouring minima. A saddle was sought at each hump, and any that converged was relaxed down both sides, until saddles, or NEBs with no hump, joined the two ends, or a few rounds had run. The lowest hops found are given, with each sort of end in turn. Rates are from harmonic transition-state theory with quantum modes and no thermal expansion, times Skodje and Truhlar's tunnelling factor for a parabolic barrier. A prefactor is one saddle's rate divided by exp(−barrier/kT), so it includes the zero-point energy, which the barrier leaves out. Every method's rate has r²SCAN's prefactor, in which any other mode within 15 cm⁻¹ of zero counts as 15. The modes are the whole cell's, at the lower cutoff. Structures and charges are r²SCAN's. A way that was still unjoined after a few rounds of NEBs was dropped, unless those put it under every joined hop, in which case more were run. In, Ga and Zn count as bonded to O, F or N within 2.65, 2.35 and 2.5 Å, and to Cl within 0.35 more. Two anions are bonded within 2.1 Å, or 2.3 with Cl. A metal's count of O leaves out an added O₂. Its bond to O is broken or made if it passes that length by 0.15 Å on both sides.", "film's_making": "The film is modelled by 8 cubic, periodic and stoichiometric cells of 168 atoms, with no surface and no hydrogen of their own. A learned potential cooled each from a melt, at 10 K/ps from 1,900 to 700 K, at no pressure. r²SCAN relaxed the cells to zero pressure, though a cube keeps a shear stress of about 1 GPa, and aged them: it put a vacancy (neutral, and +2) or a proton at each O, or a hydride beside each metal atom, relaxed, undid that and relaxed again, and kept any form that was over 0.04 eV lower with no O–O or metal–metal bond. A wider search can still find lower ones. A sputtered or ALD film isn't made so, and its structure may differ.", "known_errors": "At 14 sites of seven such defects in two compositions, r²SCAN's search was repeated with about twice the starts and paths. Two, of F and Cl in an O's place, found lower starts and hadn't ended. Of the others' 14 lowest barriers, eight stayed within 0.05 eV, and six fell, by 3 to 23%, so a lower hop is often missed. Converged again in cells four times as large, in r²SCAN at the lower cutoff, 13 barriers moved by 0.06 eV (root mean square; 4% of their mean), and one of them by about 20%. Another, which moves 26 atoms, didn't converge there. At the same structures, 94 r²SCAN barriers, none of them O₂'s, differed in VASP by 0.05 eV (root mean square; 4% of their mean), and the oxide ion's by 9%. Against the RPA at the same structures, 131 barriers of F, Cl, N₂ and the oxide ion differed by 8% in r²SCAN, 4% in HSE06, 5% in DD-PBE0 and 14% in HISS (root mean squares, over their mean of 1.3 eV). These defects' prefactors weren't tested, and nor was the harmonic approximation.", "lab_check": "We know of no measured barrier or rate that is surely this defect's, so these values are unchecked.", "cell": {"atoms": "Ga48 Zn24 O96", "side_Å": 12.9, "film's_density_g/cm³": 5.08}, "site": "cell 7, site 112 (Ga2Zn), an O that was chosen at random, apart from its cell's others", "charges": [{"charge": "+1", "start": {"it_is": "a chloride ion", "its_anions": [{"atom": "Cl", "its_metals_(and_how_many_O_each_has)": "Ga at 2.27 Å (4 O), Zn at 2.30 Å (3 O)", "Bader_charge_e": -0.63}]}, "search": "18 relaxations at neighbouring places, 13 NEBs and 13 saddles, some of which may be the same", "hops": [{"hop": "Cl moves to another place", "its_move_Å": 4.94, "its_metals": {"kept": "none", "lost": "GaZn", "gained": "Zn"}, "from_its_site_at_the_start_and_the_end_Å": [0.4, 4.6], "an_O_ends_within_1_Å_of_where_it_was": true, "saddles_on_the_way": 2, "film's_change": {"furthest_move": "Cl by 4.94 Å", "move_over_0.5_Å": "1 Cl, 4 O, 1 Ga and 1 Zn", "bonds_broken": "1 Ga–O", "bonds_made": "3 Zn–O"}, "saddle": {"its_unstable_mode_moves_most": "Cl", "its_anions": [{"atom": "Cl", "its_metals_(and_how_many_O_each_has)": "Ga at 2.36 Å (4 O)", "Bader_charge_e": -0.67}], "atoms_within_3.5_Å_of_the_moving_Cl_xyz": "Cl 0.00 0.00 0.00; Ga -1.13 -1.53 -1.39; O 0.34 2.46 1.11; O -2.35 -0.09 -1.60; O 0.95 -2.44 1.21; O 0.55 -2.19 -1.91; Ga -0.79 -2.26 1.73; Zn -3.01 0.33 0.14; O -1.71 -2.60 0.11; Ga -1.58 1.53 -2.22; Zn 1.58 1.43 -2.32; O -0.05 1.14 -3.17; Ga -1.20 2.44 2.04; O -1.39 2.95 -1.09; O -2.68 1.81 1.25", "imaginary_wavenumber_cm⁻¹": 78}, "end": {"it_is": "a chloride ion", "its_anions": [{"atom": "Cl", "its_metals_(and_how_many_O_each_has)": "Zn at 2.23 Å (3 O)", "Bader_charge_e": -0.67}]}, "end_over_the_start_eV": {"r²SCAN": 0.1, "HSE06": 0.06, "DD-PBE0": 0.06, "HISS": 0.01, "HSE06, relaxed": 0.05}, "barrier_eV": {"r²SCAN": 1.02, "HSE06": 1.04, "DD-PBE0": 1.08, "HISS": 1.15, "HSE06, relaxed": 1.04}, "barrier's_range_across_methods": {"eV": 0.12, "percent_of_their_mean": 12}, "zero-point_change_eV": -0.06, "rates": {"100 °C": {"prefactor_THz": 490.0, "log10_of_the_rate_per_second": {"r²SCAN": 0.9, "HSE06": 0.6, "DD-PBE0": 0.1, "HISS": -0.8, "HSE06, relaxed": 0.6}, "range_in_decades": 1.7}, "250 °C": {"prefactor_THz": 430.0, "log10_of_the_rate_per_second": {"r²SCAN": 4.8, "HSE06": 4.6, "DD-PBE0": 4.2, "HISS": 3.6, "HSE06, relaxed": 4.6}, "range_in_decades": 1.2}, "400 °C": {"prefactor_THz": 410.0, "log10_of_the_rate_per_second": {"r²SCAN": 7.0, "HSE06": 6.8, "DD-PBE0": 6.5, "HISS": 6.0, "HSE06, relaxed": 6.8}, "range_in_decades": 0.9}}}], "barriers_of_the_other_hops_that_were_found,_in_r²SCAN_at_the_lower_cutoff_eV": [1.52, 1.86]}], "note_on_the_runs": "A run of rough relaxations has up to four, with the time of all and the steps of the longest.", "run_times": ["rough r²SCAN relaxations of a search, in our DFT code, 5 runs (168 atoms): 389 to 1,313 s each on 4 vCPUs (AMD EPYC 9755).", "rough r²SCAN bands, with their saddles and descents, in our DFT code, 13 runs (168 atoms): 374 to 4,431 s each on 4 vCPUs (AMD EPYC, AMD EPYC 9755, Intel Xeon).", "r²SCAN saddle search and single point, in our DFT code (168 atoms): 258 s on 8 vCPUs (AMD EPYC).", "single points in HSE06, DD-PBE0, HISS, with the search for lower states, in our DFT code, 2 runs (168 atoms): 38 to 53 s each on one H100.", "HSE06 saddle search and single point, in our DFT code (168 atoms): 27 s on one H100.", "r²SCAN relaxation and single point, in our DFT code (168 atoms): 193 s on 8 vCPUs (AMD EPYC).", "HSE06 relaxation and single point, in our DFT code (168 atoms): 21 s on one H100.", "the whole cell's rough r²SCAN force constants, by finite differences, in our DFT code, 2 runs (168 atoms): 162 to 163 s each on one H100."]}